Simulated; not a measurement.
{"reaction": "MoO2F2 + HN(CH3)2 → MoO2(N(CH3)2)F + HF", "what": "Protolysis in the gas: the N(CH3)2 of HN(CH3)2 takes the place of F on Mo, and that leaves with its H.", "about": "One reaction of two uncharged molecules in the gas. The first is a precursor for atomic layer or chemical vapour deposition, a fragment of one or the product of its earlier exchanges, and the other a co-reactant, etchant, by-product or radical that it may meet. Such reactions run where doses overlap, and are only analogues of those on a surface. The reaction was listed by rule, so the same pair may react faster in another way, and its molecules may never have been made. Each is taken as a monomer, though some, such as BH3 and many of Al's, dimerise. Formulas show which atoms are joined, and no multiple bonds.", "method": {"program": "PySCF 2.15.1, in Gaussian basis sets with density fitting. Elements beyond Kr have scalar-relativistic core potentials, and lighter ones no relativity.", "search": "The learned potential OrbMol-v2 searched each molecule's shapes, conformers and spins. It sought the path from random guesses with the bonds half made, and by drawing the free molecules together, and followed each saddle down on both sides. Isomers of one complex are taken to interconvert freely.", "structures": "The lowest few forms of each molecule and the lowest path's saddles were relaxed in ωB97X-D3(BJ), in def2-TZVP with def2-SVP on C and H. So were that path's intermediates, and the reactants' complex and the deepest one where the potential binds them by over 34 kJ/mol, in one whole spin. That functional also gave the harmonic vibrations (by finite differences), the dipoles, the Mayer bond orders and the Hirshfeld charges, whose free atoms are spherical, spin-restricted Hartree–Fock ones.", "energies": "Single points on those structures in def2-TZVPD, with no counterpoise correction. ωB97M-V is the main method, and each molecule has the spin that is lowest in it. Open shells are unrestricted, and so is a singlet saddle, pair's complex or molecule with a partly filled d shell, where ωB97X-D3(BJ) finds that lower. Those states were tested for stability only in that functional, from which the others start. The d⁰ molecules of Cr, Ru and Os were tested too, unless a doubt says otherwise, but are taken as open shells only where all four functionals prefer that by 8 kJ/mol or more, since exact exchange favours it. Other singlet molecules are restricted and untested. r²SCAN has no exact exchange, and usually puts barriers too low. Spin–orbit coupling is left out, but for the levels of free O, OH and halogen atoms, which are from separate first-order PBE0 runs in our DFT code.", "CCSD(T)": "On restricted Hartree–Fock orbitals with a frozen core, in def2-TZVPP, plus MP2's change on going to def2-QZVPP. It isn't extrapolated to a complete basis. Transition metals' outer s and p shells, and the d shells of Ga to Br and In to I, are correlated in these valence bases with no counterpoise correction, which overbinds their saddles and complexes (by up to 26 kJ/mol, or 39%, in a few tests in MP2).", "thermal_terms": "Ideal gases at 1 bar, of rigid rotors with unscaled harmonic vibrations, each in one conformer. The entropy of modes under about 100 cm⁻¹ is damped by Grimme's formula. All the methods share these terms.", "rates": "Transition-state theory from the free reactants over each saddle, with Eckart's tunnelling. That is in series with their meeting, as hard spheres 5 Å across, and with the products' parting, by detailed balance with such a meeting (or for a single product, with its falling apart at kT/h). They're forward rates, in the limit of high pressure, with any complex in a steady state. An error of 10 kJ/mol changes one eightfold at 300 °C. The shared entropies' error can be tenfold too, and isn't in the spread."}, "known_errors": ["Against measurements on small molecules, ωB97M-V missed three of our five marks. Its reaction enthalpies are off by 7 kJ/mol on average (8%) in 27 cases with no transition metal, which passed, and by 20 (24%) in 14 with one, which missed. Its 16 rates of abstraction are off threefold on average, which passed. Its 12 other rates are off twentyfold, and their changes between like cases by 106%, which missed. The worst are its only two of transition metals: Ti(NMe2)4 with NH3 is ten million times too slow, for no known reason, and Fe(CO)4 with H2, which changes spin, 20,000 times too fast. Its 20 activation energies are off by 7 kJ/mol (42%), which missed. In that order CCSD(T), which lacks that Ti case, is off by 6%, 16%, elevenfold, eightfold and 21%. Four more cases have no calculated rate. Nearly all the rates are of silanes and germanes, and none is of Mo, W, Ru, Rh or Ir, nor of an exchange between centres, a silylation, an addition to an oxo or a transfer of O.", "In 47 random cases with a rate, most of them small, a separate search from other random starts gave one over ten times higher in 1 (2%), by 300,000 times, and over ten times lower in 2.", "DFT refines only the potential's lowest saddle for a stage, unless that fails. "], "molecules": {"MoO2F2": {"spin": "singlet", "reacting_bonds": ["Mo–F 1.84 Å, order 0.82"], "charges_e": ["Mo +1.10"], "dipole_D": 0.82, "symmetry_number": 2}, "HN(CH3)2": {"spin": "singlet", "reacting_bonds": ["H–N 1.01 Å, order 0.98"], "dipole_D": 1.07, "symmetry_number": 1}, "MoO2(N(CH3)2)F": {"spin": "singlet", "reacting_bonds": ["Mo–N 1.90 Å, order 1.02"], "charges_e": ["Mo +0.97"], "dipole_D": 4.81, "symmetry_number": 1}, "HF": {"spin": "singlet", "reacting_bonds": ["H–F 0.93 Å, order 0.97"], "dipole_D": 1.9, "symmetry_number": 1}}, "reaction_enthalpy_at_298_K_kJ_mol": {"ωB97M-V": 18.0, "PW6B95-D3(BJ)": 12.5, "PBE0-D3(BJ)": 9.3, "r²SCAN-D4": 18.9, "CCSD(T)": 3.1, "range": "15.8 kJ/mol, 128% of their mean size", "signs": "agree"}, "of_which_zero_point_kJ_mol": -8.3, "reaction_entropy_at_298_K_J_mol_K": -20.4, "ωB97M-V_reaction_free_energy_at_1_bar_kJ_mol": {"100 °C": 25.9, "200 °C": 28.2, "300 °C": 30.2, "400 °C": 32.2}, "paths": [{"whole_spin": "singlet", "tries": 128, "path": "The lowest found. A lower one may exist.", "stages": [{"saddle_between": "the reactants' complex and the products' complex, by descents on the potential, whose saddle is like this one", "imaginary_mode_cm-1": "177i", "enthalpy_over_the_free_reactants_at_298_K_kJ_mol": {"ωB97M-V": 23.7, "PW6B95-D3(BJ)": 25.9, "PBE0-D3(BJ)": 15.4, "r²SCAN-D4": 15.0, "CCSD(T)": 12.0, "range": "13.9 kJ/mol, 76% of their mean size", "signs": "agree"}, "of_which_zero_point_kJ_mol": -3.0, "entropy_at_298_K_J_mol_K": -167.4, "parting": ["Mo–F 2.46 Å, order 0.27", "H–N 1.46 Å, order 0.23"], "forming": ["Mo–N 2.02 Å, order 0.81", "H–F 1.04 Å, order 0.70"], "charge_on_the_first_reactants_atoms_e": -0.17, "structure_Å": "Mo 0.00 0.00 0.00; F -1.49 1.07 -0.26; F -1.76 -1.65 -0.49; O 1.29 1.03 -0.26; O 0.19 -0.58 1.54; C 0.66 -0.94 -2.63; H 0.60 -1.74 -3.38; H -0.14 -0.21 -2.86; H 1.64 -0.43 -2.74; N 0.49 -1.48 -1.28; H -0.88 -1.89 -0.99; C 1.55 -2.41 -0.90; H 2.53 -1.91 -0.88; H 1.60 -3.25 -1.62; H 1.34 -2.82 0.10"}], "lowest_complexes_found": [{"what": "the reactants' complex", "enthalpy_over_the_free_reactants_at_298_K_kJ_mol": {"ωB97M-V": -110.3, "PW6B95-D3(BJ)": -106.3, "PBE0-D3(BJ)": -107.5, "r²SCAN-D4": -110.9, "range": "4.6 kJ/mol, 4% of their mean size", "signs": "agree"}, "entropy_at_298_K_J_mol_K": -171.7, "parting": ["Mo–F 1.90 Å, order 0.72", "H–N 1.02 Å, order 0.95"], "forming": ["Mo–N 2.27 Å, order 0.47", "H–F 2.47 Å, order 0.00"], "charge_on_the_first_reactants_atoms_e": -0.28}]}], "rates": {"°C": [100, 200, 300, 400], "log10_rate_constant_cm3_per_molecule_and_s": {"ωB97M-V": [-18.5, -17.7, -17.1, -16.7], "PW6B95-D3(BJ)": [-18.8, -17.9, -17.3, -16.8], "PBE0-D3(BJ)": [-17.4, -16.8, -16.3, -16.0], "r²SCAN-D4": [-17.3, -16.7, -16.3, -16.0], "CCSD(T)": [-16.9, -16.4, -16.0, -15.8], "range": [1.9, 1.5, 1.3, 1.0]}, "ωB97M-V_log10_chance_per_collision": [-9.1, -8.3, -7.8, -7.4], "ωB97M-V_limited_at_300_°C_by": "a saddle", "ωB97M-V_tunnelling_factor_at_the_highest_saddle": [1.0, 1.0, 1.0, 1.0]}, "run_times": ["search over shapes, conformers and spins, with the learned potential OrbMol-v2, 4 runs (2 to 13 atoms): 12 to 43 s each on 4 vCPUs (AMD EPYC).", "ωB97X-D3(BJ) relaxations and vibrations, and single points in four functionals, in PySCF, 2 runs (5 to 13 atoms): 117 to 665 s each on 8 vCPUs (AMD EPYC).", "ωB97X-D3(BJ) relaxations and vibrations, and single points in four functionals, in PySCF, 2 runs (2 to 10 atoms): 10 to 95 s each on 4 vCPUs (AMD EPYC).", "search for a reaction's path, with the learned potential OrbMol-v2, 2 runs (15 atoms): 244 to 367 s each on 16 vCPUs (AMD EPYC, Intel Xeon).", "ωB97X-D3(BJ) saddle search and vibrations, and single points in four functionals, in PySCF (15 atoms): 1,355 s on 8 vCPUs (Intel Xeon).", "ωB97X-D3(BJ) relaxation of a complex, its vibrations, and single points in four functionals, in PySCF (15 atoms): 1,221 s on 8 vCPUs (AMD EPYC).", "CCSD(T) in a triple-zeta basis, and MP2 in that and a quadruple-zeta one, in PySCF (15 atoms): 3,830 s on 32 vCPUs (AMD EPYC).", "CCSD(T) in a triple-zeta basis, and MP2 in that and a quadruple-zeta one, in PySCF (5 atoms): 209 s on 8 vCPUs (AMD EPYC).", "CCSD(T) in a triple-zeta basis, and MP2 in that and a quadruple-zeta one, in PySCF, 2 runs (2 to 10 atoms): 4 to 91 s each on 4 vCPUs (AMD EPYC).", "CCSD(T) in a triple-zeta basis, and MP2 in that and a quadruple-zeta one, in PySCF (13 atoms): 2,054 s on 16 vCPUs (AMD EPYC)."]}